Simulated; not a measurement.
{"formula": "IrZn4", "space_group": "C2/c", "property": "plasma frequency and Fermi velocity", "method": {"name": "r²SCAN", "program": "The DFT code and BoltzTraP2 26.3.1", "known_error": "In our tests on 28 metals, its plasma frequencies missed the measured ones by 13% in the median and were mostly too high, most of all in the magnets Fe and FeSn, at 1.7 and 2.6 times the measured."}, "notes": ["BoltzTraP2 interpolated the bands from 3349 irreducible k-points. The sums over the Fermi surface are at 300 K, without spin–orbit coupling. The plasma frequency is Drude's, unscreened. All electrons are taken to have one mean free path λ, which isn't calculated. Correlations that make electrons heavier are left out."], "caution": "The crystal's structure or ground state is in some doubt; see the notes after the results.", "structure": {"cell": {"a": 9.136, "b": 4.717, "c": 6.839, "beta": 110.96}, "sites": [["Ir", "4e", 0, 0.1678, 0.25], ["Zn", "8f", 0.0883, 0.3291, 0.945], ["Zn", "8f", 0.2064, 0.1431, 0.6481]], "relaxed_in": "r²SCAN", "starting_structure": "a guess, made by putting other elements into another crystal's structure, and relaxing or resizing it with learned potentials"}, "values": {"plasma_frequency_eV": 3.85, "rms_fermi_velocity_1e5_m_per_s": 4.74, "resistivity_times_mean_free_path_1e-16_ohm_m2": 17.5, "lowest_plasma_frequency_eV": 3.46, "highest_plasma_frequency_eV": 4.18, "resistivity_times_mean_free_path_along_best_axis_1e-16_ohm_m2": 15.4, "resistivity_times_mean_free_path_along_worst_axis_1e-16_ohm_m2": 20.6}, "ground_state": {"method": "r²SCAN", "program": "dft", "energy_above_hull_meV_per_atom": 0, "magnetic_order": "none"}, "notes_on_the_results": {"notes": ["The plasma frequency is 4.18 eV at 18° from c, 3.87 along b and 3.46 at 18° from the normal to the bc plane, with a root mean square of 3.85. On their own k-mesh, these sums have 0.35 states per eV and atom at the Fermi level.", "The resistivity times λ is 15.4 × 10⁻¹⁶ Ω m² along [10−1], 17.3 along b and 20.6 at 17° from [101], with a harmonic mean of 17.5.", "The remaining notes are on the crystal's structure and ground state.", "Learned potentials relaxed some other structures of this formula and put them higher, and DFT didn't calculate them, so one may still be lower."]}, "run_times": {"this_property": ["r²SCAN single point with band energies, 8 runs (10 atoms, 405 k-points): from 11 s (bands at 152 k-points) to 39 s (bands at 1,674 k-points) on 16 vCPUs (AMD EPYC), summing to 2.8 min.", "BoltzTraP2, band interpolation and Boltzmann transport, 3 runs (10 atoms, 4 bands): from 8 s (152 irreducible k-points) to 10 s (1,146 irreducible k-points) on 4 vCPUs (AMD EPYC), summing to 26 s.", "BoltzTraP2, band interpolation and Boltzmann transport (10 atoms, 4 bands, 3,349 irreducible k-points): 39 s on 32 vCPUs (AMD EPYC).", "Together these used 67 vCPU-minutes."]}}